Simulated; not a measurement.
{"series": "Thermal ALD from MoH2Cp2 and O3 and then H2", "what_changes": "the film or its face", "about": "These values are gathered from the members' own records, and the series may have further members that aren't given here. A pair of members is compared in the methods that have both. The methods disagree on it if two put it in opposite orders, each by more than any stated margin, and it's otherwise too close to tell if one is within that margin. Signs are counted likewise. A percentage is null where the mean size is within the margin. Agreement between methods doesn't show that they're right.", "quantities": [{"quantity": "the lowest temperature at which the film grows, limited or not, in K", "methods_and_checks": ["Our own mean-field simulations of thermal ALD on one face of the film, every 25 °C from 50 to 650 °C, with rate constants from plane-wave DFT: rev-vdW-DF2's structures and vibrations, and each functional's single points. Doses are 10 Pa of the precursor for 2 s and 100 Pa of each co-reactant for 10 s. optB88-vdW is close kin to rev-vdW-DF2, and RPBE has no dispersion, which can give a molecule a false barrier to landing. The model has only the film's own surface and buries free carbon only where a quantity says so, so it can miss the decomposition that ends a real window. It assumes that by-products never return, so that an uphill cycle can run, that a dose of Si or B limits itself, and that just one layer of a compound film can react in a cycle, and mixes freely. It also assumes that H and a co-reactant's own species don't crowd the precursor's, though in DFT's layers they do. Many windows rest on that, so a note gives rev-vdW-DF2's value with shared crowding where it differs. Each cycle has its own list of steps, whose choice can change a carbon-bearing precursor's growth hundreds of times, and decide whether there is any. A full layer can jam, since a step's products need their whole size in it, which can give a false lack of growth. Growth can be very sensitive to those sizes: making one residue 7% smaller cut one cycle's a hundredfold, and giving fragments that differ only in H their own sizes, in place of one, moved some onsets by over 200 K, in several functionals alike. Growth counts as the film's where it's near its composition, the precursor doesn't go on depositing with its residues, and no one foreign solid stays favoured, with over one atom a nm² of its foreign elements on the face, through all the doses (in unlimited growth, the precursor's) of the last cycle, or of most of the last ones where they swing. One usually is after some dose, so a real film may be impure. Growth doesn't count as self-limited where a longer dose of the precursor, or of a co-reactant with Al or Zn, was found to raise the deposit steeply, to several layers. All four functionals put every checked deposition from a halide, a carbonyl or RuO4 too far uphill, by about half of its enthalpy's mean size, so a lack of growth, or etching, may be false even where they agree. This model missed our pass mark against published processes (70% of each outcome right, and temperatures within 50 K, better than guessing their median and 75% in order). So did an earlier version, whose cases guided its changes. It ran at its own doses, on flat faces, and is fitted to no case, but wasn't built blind to any. Growth counted, self-limited or not, at any temperature that the paper tried, unless one foreign solid stayed favoured. The figures are rev-vdW-DF2's. Its new cases are too few for a pass. Of 6 processes that grew the metal, it grew it in 3, but all of those are just old cases with one more dose. In 6 that grew an oxide or a nitride, it grew no metal, but nothing else either. For 7 precursors, its temperatures of decomposition were a mean 219 K from the published ones (42% of the absolute temperature; +162 K with its sign), or 120 K (23%; +40 K) if their carbon can become graphite, against 85 K for guessing their median. Many of the published ones are only upper bounds, and one is disputed. On the old cases, which are no test of the changes, it grew the metal in 19 of the 24 that did (RPBE in 4, and rev-vdW-DF2 in 2 if every adsorbate crowds every other), and wrongly in 3 of the 11 that didn't. It was off by 78 K (16%; +58 K) in 18 lowest reported temperatures of growth, against 47 K for guessing, and by 267 K (50%; +255 K) in 8 of decomposition, or 126 K (24%; +37 K) with graphite, against 86 K. Temperatures outside 50 to 650 °C count as those ends, and without graphite 9 of the 15 precursors didn't decompose below 650 °C. Most of the processes that grew the metal burn the ligands of Ru, Rh or Ir, and none confirms the model's growth from a chloride, or of a silicide or an aluminide. The model also missed our pass mark on published processes for Co, Cu, Ni, Pt, W and four nitrides, with no silicide or aluminide among them. They were listed beforehand, but the model was then changed after runs on closely related cycles, and a few weren't calculated. In rev-vdW-DF2 it grew the metal in 13 of 15 that did (7 if every adsorbate crowds every other, and 4 in RPBE), though two of those were only a Cu precursor's own decomposition. The count stayed at 13 until more of nitrogen's steps were added, which made it 14, but that came after these results had been seen, so the gain is no test. It grew the metal in just 2 of 12 more that had been set aside as poorer tests. It grew a conducting nitride in 2 of 10 that did, and only from 450 °C. Of 28 that gave an oxide, another nitride or nothing, it wrongly grew the conductor in 11 (4 with that crowding), and nothing in 14. With O₂ or O₃ as the only co-reactant, all 12 processes of Co, Cu, Ni and W really gave oxides, but it gave the metal in 7. It was off by a mean 122 K (23% of the absolute temperature; +89 K with its sign) in 11 lowest reported temperatures of growth, most of all on the nitrides, against 79 K for guessing their median. In 11 temperatures of decomposition, many only bounds and none on Cu or Ni, it was off by 264 K (51%; +264 K), or 135 K (26%; +84 K) with graphite, against 66 K. Those figures count as 650 °C the 2 that didn't grow below that, and the 7 that didn't decompose (1 with graphite)."], "members": [{"member": "Mo(110)", "note": "With shared crowding, none. The cycles already deposit from 473 K in rev-vdW-DF2 (solid MoO2), 373 K in r²SCAN+rVV10 (solid MoO2), 473 K in optB88-vdW (solid MoO2) and 448 K in RPBE (solid Mo4O11), and only the favouring of that solid keeps this from counting. How much of it would form wasn't calculated. At 400 °C rev-vdW-DF2 favours solid C after MoH2Cp2, by 1.32 eV an atom; and MoO2 after O3, by 1.65 eV an atom; and MoO2 after H2, by 0.09 eV an atom. The model keeps such atoms on top, for another dose to remove, so a real film may be less pure, or that solid. As the precursor lands, a ligand already lets go of much of its hold on the metal, so its binding includes that, and its first barriers aren't those of the whole molecule. Whether a search finds such a form is partly chance, and can make similar precursors' binding differ by over 2 eV. The precursor's carbon has no sink in the model's main runs, so any that stays shuts the face, and limits the growth by assumption. A lack of deposition by the precursor alone, or a window's upper end, is therefore no sign that it's stable. In the other limit, if its carbon can also become graphite with no barrier, which may be too easy, the precursor alone first goes on depositing at 75 °C in rev-vdW-DF2. Only bare C atoms and chains become graphite, so any other fragments can jam the face, and delay that by over 100 K. At 125 °C in r²SCAN+rVV10 the cycles don't settle, but swing, and their mean is given. Such swings need the model's uniform layer, and may not be real. Near or below the simulated amounts of O*, DFT's layers rebuild the face or react, so their saturation is unsure, and a real face may go on reacting.", "rev-vdW-DF2": 648.0, "r²SCAN+rVV10": 698.0, "optB88-vdW": 673.0, "RPBE": 573.0}, {"member": "Mo(111)", "note": "With shared crowding, 898 K. The cycles already deposit from 548 K in rev-vdW-DF2 (solid MoO2), 548 K in r²SCAN+rVV10 (solid MoO2) and 548 K in optB88-vdW (solid MoO2), and only the favouring of that solid keeps this from counting. How much of it would form wasn't calculated. At 350 °C rev-vdW-DF2 favours solid C after MoH2Cp2, by 1.21 eV an atom; and MoO2 after O3, by 1.56 eV an atom. The model keeps such atoms on top, for another dose to remove, so a real film may be less pure, or that solid. As the precursor lands, a ligand already lets go of much of its hold on the metal, so its binding includes that, and its first barriers aren't those of the whole molecule. Whether a search finds such a form is partly chance, and can make similar precursors' binding differ by over 2 eV. The precursor's carbon has no sink in the model's main runs, so any that stays shuts the face, and limits the growth by assumption. A lack of deposition by the precursor alone, or a window's upper end, is therefore no sign that it's stable. In the other limit, if its carbon can also become graphite with no barrier, which may be too easy, the precursor alone first goes on depositing at 125 °C in rev-vdW-DF2. Only bare C atoms and chains become graphite, so any other fragments can jam the face, and delay that by over 100 K. MoO3 leaves as fast as its vapour pressure in the model allows at 625 to 650 °C in rev-vdW-DF2; 300 to 375 °C in RPBE. That rate is an upper bound, and the pressure can be several powers of ten off, so any etching, onset or end of growth there is unsure. At 325 °C in RPBE the cycles don't settle, but swing, and their mean is given. Such swings need the model's uniform layer, and may not be real. Up to 400 °C the film is etched as MoO3 in only some functionals (350 to 400 °C in RPBE), so that may be their error. At 350 °C that gas's vapour pressure is about 1e-16 Pa in rev-vdW-DF2, 1e-20 Pa in r²SCAN+rVV10, 1e-17 Pa in optB88-vdW and 1e-5 Pa in RPBE. Near or below the simulated amounts of O*, DFT's layers rebuild the face or react, so their saturation is unsure, and a real face may go on reacting.", "rev-vdW-DF2": 573.0, "r²SCAN+rVV10": 623.0, "optB88-vdW": 598.0, "RPBE": 598.0}, {"member": "Mo(321)", "note": "With shared crowding, none. The cycles already deposit from 373 K in rev-vdW-DF2 (solid MoO2), 423 K in r²SCAN+rVV10 (solid MoO2), 373 K in optB88-vdW (solid MoO2) and 523 K in RPBE (solid Mo4O11), and only the favouring of that solid keeps this from counting. How much of it would form wasn't calculated. At 350 °C rev-vdW-DF2 favours solid C after MoH2Cp2, by 0.66 eV an atom; and MoO2 after O3, by 1.69 eV an atom; and MoO2 after H2, by 0.41 eV an atom. The model keeps such atoms on top, for another dose to remove, so a real film may be less pure, or that solid. In the model all sites are alike, and each fragment and top has the best place that was found, so on this face every site can act as the step's edge, and the terraces have no paths of their own. As the precursor lands, a ligand already lets go of much of its hold on the metal, so its binding includes that, and its first barriers aren't those of the whole molecule. Whether a search finds such a form is partly chance, and can make similar precursors' binding differ by over 2 eV. The precursor's carbon has no sink in the model's main runs, so any that stays shuts the face, and limits the growth by assumption. A lack of deposition by the precursor alone, or a window's upper end, is therefore no sign that it's stable. In the other limit, if its carbon can also become graphite with no barrier, which may be too easy, the precursor alone first goes on depositing at 150 °C in rev-vdW-DF2. Only bare C atoms and chains become graphite, so any other fragments can jam the face, and delay that by over 100 K. MoO3 leaves as fast as its vapour pressure in the model allows at 300 to 375 °C in RPBE. That rate is an upper bound, and the pressure can be several powers of ten off, so any etching, onset or end of growth there is unsure. At 100 °C in rev-vdW-DF2 the cycles don't settle, but swing, and their mean is given. Such swings need the model's uniform layer, and may not be real. Up to 400 °C the film is etched as MoO3 in only some functionals (350 to 400 °C in RPBE), so that may be their error. At 350 °C that gas's vapour pressure is about 1e-16 Pa in rev-vdW-DF2, 1e-20 Pa in r²SCAN+rVV10, 1e-17 Pa in optB88-vdW and 1e-5 Pa in RPBE. Near or below the simulated amounts of O*, DFT's layers rebuild the face or react, so their saturation is unsure, and a real face may go on reacting.", "rev-vdW-DF2": 548.0, "r²SCAN+rVV10": 623.0, "optB88-vdW": 573.0, "RPBE": 548.0}], "agreement": {"margin": 25.0, "all methods but RPBE": {"on_each_member's_sign": {"agree": 3, "disagree": 0}, "on_each_pair's_order": {"agree": 2, "disagree": 0, "too_close_to_tell": 1}}, "all methods": {"on_each_member's_sign": {"agree": 3, "disagree": 0}, "on_each_pair's_order": {"agree": 0, "disagree": 0, "too_close_to_tell": 3}}, "r²SCAN+rVV10 against rev-vdW-DF2": {"on_each_member's_sign": {"agree": 3, "disagree": 0}, "on_each_pair's_order": {"agree": 2, "disagree": 0, "too_close_to_tell": 1}, "mean_difference": 58.3, "mean_absolute_difference_as_percent_of_the_mean_size": 9.9, "mean_absolute_difference_in_changes_between_members_as_percent_of_their_mean_size": 25.0}, "optB88-vdW against rev-vdW-DF2": {"on_each_member's_sign": {"agree": 3, "disagree": 0}, "on_each_pair's_order": {"agree": 2, "disagree": 0, "too_close_to_tell": 1}, "mean_difference": 25.0, "mean_absolute_difference_as_percent_of_the_mean_size": 4.2, "mean_absolute_difference_in_changes_between_members_as_percent_of_their_mean_size": 0.0}, "RPBE against rev-vdW-DF2": {"on_each_member's_sign": {"agree": 3, "disagree": 0}, "on_each_pair's_order": {"agree": 0, "disagree": 0, "too_close_to_tell": 3}, "mean_difference": -16.7, "mean_absolute_difference_as_percent_of_the_mean_size": 5.7, "mean_absolute_difference_in_changes_between_members_as_percent_of_their_mean_size": 100.0}}}, {"quantity": "the lowest temperature at which one dose of the precursor by itself leaves a C atom a nm² in broken ligands, in K", "methods_and_checks": ["Our own mean-field simulations of thermal ALD on one face of the film, every 25 °C from 50 to 650 °C, with rate constants from plane-wave DFT: rev-vdW-DF2's structures and vibrations, and each functional's single points. Doses are 10 Pa of the precursor for 2 s and 100 Pa of each co-reactant for 10 s. optB88-vdW is close kin to rev-vdW-DF2, and RPBE has no dispersion, which can give a molecule a false barrier to landing. The model has only the film's own surface and buries free carbon only where a quantity says so, so it can miss the decomposition that ends a real window. It assumes that by-products never return, so that an uphill cycle can run, that a dose of Si or B limits itself, and that just one layer of a compound film can react in a cycle, and mixes freely. It also assumes that H and a co-reactant's own species don't crowd the precursor's, though in DFT's layers they do. Many windows rest on that, so a note gives rev-vdW-DF2's value with shared crowding where it differs. Each cycle has its own list of steps, whose choice can change a carbon-bearing precursor's growth hundreds of times, and decide whether there is any. A full layer can jam, since a step's products need their whole size in it, which can give a false lack of growth. Growth can be very sensitive to those sizes: making one residue 7% smaller cut one cycle's a hundredfold, and giving fragments that differ only in H their own sizes, in place of one, moved some onsets by over 200 K, in several functionals alike. Growth counts as the film's where it's near its composition, the precursor doesn't go on depositing with its residues, and no one foreign solid stays favoured, with over one atom a nm² of its foreign elements on the face, through all the doses (in unlimited growth, the precursor's) of the last cycle, or of most of the last ones where they swing. One usually is after some dose, so a real film may be impure. Growth doesn't count as self-limited where a longer dose of the precursor, or of a co-reactant with Al or Zn, was found to raise the deposit steeply, to several layers. All four functionals put every checked deposition from a halide, a carbonyl or RuO4 too far uphill, by about half of its enthalpy's mean size, so a lack of growth, or etching, may be false even where they agree. This model missed our pass mark against published processes (70% of each outcome right, and temperatures within 50 K, better than guessing their median and 75% in order). So did an earlier version, whose cases guided its changes. It ran at its own doses, on flat faces, and is fitted to no case, but wasn't built blind to any. Growth counted, self-limited or not, at any temperature that the paper tried, unless one foreign solid stayed favoured. The figures are rev-vdW-DF2's. Its new cases are too few for a pass. Of 6 processes that grew the metal, it grew it in 3, but all of those are just old cases with one more dose. In 6 that grew an oxide or a nitride, it grew no metal, but nothing else either. For 7 precursors, its temperatures of decomposition were a mean 219 K from the published ones (42% of the absolute temperature; +162 K with its sign), or 120 K (23%; +40 K) if their carbon can become graphite, against 85 K for guessing their median. Many of the published ones are only upper bounds, and one is disputed. On the old cases, which are no test of the changes, it grew the metal in 19 of the 24 that did (RPBE in 4, and rev-vdW-DF2 in 2 if every adsorbate crowds every other), and wrongly in 3 of the 11 that didn't. It was off by 78 K (16%; +58 K) in 18 lowest reported temperatures of growth, against 47 K for guessing, and by 267 K (50%; +255 K) in 8 of decomposition, or 126 K (24%; +37 K) with graphite, against 86 K. Temperatures outside 50 to 650 °C count as those ends, and without graphite 9 of the 15 precursors didn't decompose below 650 °C. Most of the processes that grew the metal burn the ligands of Ru, Rh or Ir, and none confirms the model's growth from a chloride, or of a silicide or an aluminide. The model also missed our pass mark on published processes for Co, Cu, Ni, Pt, W and four nitrides, with no silicide or aluminide among them. They were listed beforehand, but the model was then changed after runs on closely related cycles, and a few weren't calculated. In rev-vdW-DF2 it grew the metal in 13 of 15 that did (7 if every adsorbate crowds every other, and 4 in RPBE), though two of those were only a Cu precursor's own decomposition. The count stayed at 13 until more of nitrogen's steps were added, which made it 14, but that came after these results had been seen, so the gain is no test. It grew the metal in just 2 of 12 more that had been set aside as poorer tests. It grew a conducting nitride in 2 of 10 that did, and only from 450 °C. Of 28 that gave an oxide, another nitride or nothing, it wrongly grew the conductor in 11 (4 with that crowding), and nothing in 14. With O₂ or O₃ as the only co-reactant, all 12 processes of Co, Cu, Ni and W really gave oxides, but it gave the metal in 7. It was off by a mean 122 K (23% of the absolute temperature; +89 K with its sign) in 11 lowest reported temperatures of growth, most of all on the nitrides, against 79 K for guessing their median. In 11 temperatures of decomposition, many only bounds and none on Cu or Ni, it was off by 264 K (51%; +264 K), or 135 K (26%; +84 K) with graphite, against 66 K. Those figures count as 650 °C the 2 that didn't grow below that, and the 7 that didn't decompose (1 with graphite)."], "members": [{"member": "Mo(110)", "note": "Perhaps lower in rev-vdW-DF2, r²SCAN+rVV10, optB88-vdW and RPBE. As the precursor lands, a ligand already lets go of much of its hold on the metal, so its binding includes that, and its first barriers aren't those of the whole molecule. Whether a search finds such a form is partly chance, and can make similar precursors' binding differ by over 2 eV. The precursor's carbon has no sink in the model's main runs, so any that stays shuts the face, and limits the growth by assumption. A lack of deposition by the precursor alone, or a window's upper end, is therefore no sign that it's stable. In the other limit, if its carbon can also become graphite with no barrier, which may be too easy, the precursor alone first goes on depositing at 75 °C in rev-vdW-DF2. Only bare C atoms and chains become graphite, so any other fragments can jam the face, and delay that by over 100 K.", "rev-vdW-DF2": 323.0, "r²SCAN+rVV10": 323.0, "optB88-vdW": 323.0, "RPBE": 323.0}, {"member": "Mo(111)", "note": "Perhaps lower in rev-vdW-DF2, r²SCAN+rVV10, optB88-vdW and RPBE. With shared crowding, 373 K. As the precursor lands, a ligand already lets go of much of its hold on the metal, so its binding includes that, and its first barriers aren't those of the whole molecule. Whether a search finds such a form is partly chance, and can make similar precursors' binding differ by over 2 eV. The precursor's carbon has no sink in the model's main runs, so any that stays shuts the face, and limits the growth by assumption. A lack of deposition by the precursor alone, or a window's upper end, is therefore no sign that it's stable. In the other limit, if its carbon can also become graphite with no barrier, which may be too easy, the precursor alone first goes on depositing at 125 °C in rev-vdW-DF2. Only bare C atoms and chains become graphite, so any other fragments can jam the face, and delay that by over 100 K.", "rev-vdW-DF2": 323.0, "r²SCAN+rVV10": 323.0, "optB88-vdW": 323.0, "RPBE": 323.0}, {"member": "Mo(321)", "note": "Perhaps lower in rev-vdW-DF2, r²SCAN+rVV10, optB88-vdW and RPBE. In the model all sites are alike, and each fragment and top has the best place that was found, so on this face every site can act as the step's edge, and the terraces have no paths of their own. As the precursor lands, a ligand already lets go of much of its hold on the metal, so its binding includes that, and its first barriers aren't those of the whole molecule. Whether a search finds such a form is partly chance, and can make similar precursors' binding differ by over 2 eV. The precursor's carbon has no sink in the model's main runs, so any that stays shuts the face, and limits the growth by assumption. A lack of deposition by the precursor alone, or a window's upper end, is therefore no sign that it's stable. In the other limit, if its carbon can also become graphite with no barrier, which may be too easy, the precursor alone first goes on depositing at 150 °C in rev-vdW-DF2. Only bare C atoms and chains become graphite, so any other fragments can jam the face, and delay that by over 100 K.", "rev-vdW-DF2": 323.0, "r²SCAN+rVV10": 323.0, "optB88-vdW": 323.0, "RPBE": 323.0}], "agreement": {"margin": 25.0, "all methods but RPBE": {"on_each_member's_sign": {"agree": 3, "disagree": 0}, "on_each_pair's_order": {"agree": 0, "disagree": 0, "too_close_to_tell": 3}}, "all methods": {"on_each_member's_sign": {"agree": 3, "disagree": 0}, "on_each_pair's_order": {"agree": 0, "disagree": 0, "too_close_to_tell": 3}}, "r²SCAN+rVV10 against rev-vdW-DF2": {"on_each_member's_sign": {"agree": 3, "disagree": 0}, "on_each_pair's_order": {"agree": 0, "disagree": 0, "too_close_to_tell": 3}, "mean_difference": 0.0, "mean_absolute_difference_as_percent_of_the_mean_size": 0.0, "mean_absolute_difference_in_changes_between_members_as_percent_of_their_mean_size": null}, "optB88-vdW against rev-vdW-DF2": {"on_each_member's_sign": {"agree": 3, "disagree": 0}, "on_each_pair's_order": {"agree": 0, "disagree": 0, "too_close_to_tell": 3}, "mean_difference": 0.0, "mean_absolute_difference_as_percent_of_the_mean_size": 0.0, "mean_absolute_difference_in_changes_between_members_as_percent_of_their_mean_size": null}, "RPBE against rev-vdW-DF2": {"on_each_member's_sign": {"agree": 3, "disagree": 0}, "on_each_pair's_order": {"agree": 0, "disagree": 0, "too_close_to_tell": 3}, "mean_difference": 0.0, "mean_absolute_difference_as_percent_of_the_mean_size": 0.0, "mean_absolute_difference_in_changes_between_members_as_percent_of_their_mean_size": null}}}, {"quantity": "the lowest temperature at which the precursor by itself goes on depositing if its carbon can also become graphite with no barrier, in K", "methods_and_checks": ["Our own mean-field simulations of thermal ALD on one face of the film, every 25 °C from 50 to 650 °C, with rate constants from plane-wave DFT: rev-vdW-DF2's structures and vibrations, and each functional's single points. Doses are 10 Pa of the precursor for 2 s and 100 Pa of each co-reactant for 10 s. optB88-vdW is close kin to rev-vdW-DF2, and RPBE has no dispersion, which can give a molecule a false barrier to landing. The model has only the film's own surface and buries free carbon only where a quantity says so, so it can miss the decomposition that ends a real window. It assumes that by-products never return, so that an uphill cycle can run, that a dose of Si or B limits itself, and that just one layer of a compound film can react in a cycle, and mixes freely. It also assumes that H and a co-reactant's own species don't crowd the precursor's, though in DFT's layers they do. Many windows rest on that, so a note gives rev-vdW-DF2's value with shared crowding where it differs. Each cycle has its own list of steps, whose choice can change a carbon-bearing precursor's growth hundreds of times, and decide whether there is any. A full layer can jam, since a step's products need their whole size in it, which can give a false lack of growth. Growth can be very sensitive to those sizes: making one residue 7% smaller cut one cycle's a hundredfold, and giving fragments that differ only in H their own sizes, in place of one, moved some onsets by over 200 K, in several functionals alike. Growth counts as the film's where it's near its composition, the precursor doesn't go on depositing with its residues, and no one foreign solid stays favoured, with over one atom a nm² of its foreign elements on the face, through all the doses (in unlimited growth, the precursor's) of the last cycle, or of most of the last ones where they swing. One usually is after some dose, so a real film may be impure. Growth doesn't count as self-limited where a longer dose of the precursor, or of a co-reactant with Al or Zn, was found to raise the deposit steeply, to several layers. All four functionals put every checked deposition from a halide, a carbonyl or RuO4 too far uphill, by about half of its enthalpy's mean size, so a lack of growth, or etching, may be false even where they agree. This model missed our pass mark against published processes (70% of each outcome right, and temperatures within 50 K, better than guessing their median and 75% in order). So did an earlier version, whose cases guided its changes. It ran at its own doses, on flat faces, and is fitted to no case, but wasn't built blind to any. Growth counted, self-limited or not, at any temperature that the paper tried, unless one foreign solid stayed favoured. The figures are rev-vdW-DF2's. Its new cases are too few for a pass. Of 6 processes that grew the metal, it grew it in 3, but all of those are just old cases with one more dose. In 6 that grew an oxide or a nitride, it grew no metal, but nothing else either. For 7 precursors, its temperatures of decomposition were a mean 219 K from the published ones (42% of the absolute temperature; +162 K with its sign), or 120 K (23%; +40 K) if their carbon can become graphite, against 85 K for guessing their median. Many of the published ones are only upper bounds, and one is disputed. On the old cases, which are no test of the changes, it grew the metal in 19 of the 24 that did (RPBE in 4, and rev-vdW-DF2 in 2 if every adsorbate crowds every other), and wrongly in 3 of the 11 that didn't. It was off by 78 K (16%; +58 K) in 18 lowest reported temperatures of growth, against 47 K for guessing, and by 267 K (50%; +255 K) in 8 of decomposition, or 126 K (24%; +37 K) with graphite, against 86 K. Temperatures outside 50 to 650 °C count as those ends, and without graphite 9 of the 15 precursors didn't decompose below 650 °C. Most of the processes that grew the metal burn the ligands of Ru, Rh or Ir, and none confirms the model's growth from a chloride, or of a silicide or an aluminide. The model also missed our pass mark on published processes for Co, Cu, Ni, Pt, W and four nitrides, with no silicide or aluminide among them. They were listed beforehand, but the model was then changed after runs on closely related cycles, and a few weren't calculated. In rev-vdW-DF2 it grew the metal in 13 of 15 that did (7 if every adsorbate crowds every other, and 4 in RPBE), though two of those were only a Cu precursor's own decomposition. The count stayed at 13 until more of nitrogen's steps were added, which made it 14, but that came after these results had been seen, so the gain is no test. It grew the metal in just 2 of 12 more that had been set aside as poorer tests. It grew a conducting nitride in 2 of 10 that did, and only from 450 °C. Of 28 that gave an oxide, another nitride or nothing, it wrongly grew the conductor in 11 (4 with that crowding), and nothing in 14. With O₂ or O₃ as the only co-reactant, all 12 processes of Co, Cu, Ni and W really gave oxides, but it gave the metal in 7. It was off by a mean 122 K (23% of the absolute temperature; +89 K with its sign) in 11 lowest reported temperatures of growth, most of all on the nitrides, against 79 K for guessing their median. In 11 temperatures of decomposition, many only bounds and none on Cu or Ni, it was off by 264 K (51%; +264 K), or 135 K (26%; +84 K) with graphite, against 66 K. Those figures count as 650 °C the 2 that didn't grow below that, and the 7 that didn't decompose (1 with graphite)."], "members": [{"member": "Mo(110)", "note": "With shared crowding, 473 K. As the precursor lands, a ligand already lets go of much of its hold on the metal, so its binding includes that, and its first barriers aren't those of the whole molecule. Whether a search finds such a form is partly chance, and can make similar precursors' binding differ by over 2 eV. The precursor's carbon has no sink in the model's main runs, so any that stays shuts the face, and limits the growth by assumption. A lack of deposition by the precursor alone, or a window's upper end, is therefore no sign that it's stable. In the other limit, if its carbon can also become graphite with no barrier, which may be too easy, the precursor alone first goes on depositing at 75 °C in rev-vdW-DF2. Only bare C atoms and chains become graphite, so any other fragments can jam the face, and delay that by over 100 K.", "rev-vdW-DF2": 348.0, "r²SCAN+rVV10": 373.0, "optB88-vdW": 448.0, "RPBE": 373.0}, {"member": "Mo(111)", "note": "With shared crowding, 473 K. As the precursor lands, a ligand already lets go of much of its hold on the metal, so its binding includes that, and its first barriers aren't those of the whole molecule. Whether a search finds such a form is partly chance, and can make similar precursors' binding differ by over 2 eV. The precursor's carbon has no sink in the model's main runs, so any that stays shuts the face, and limits the growth by assumption. A lack of deposition by the precursor alone, or a window's upper end, is therefore no sign that it's stable. In the other limit, if its carbon can also become graphite with no barrier, which may be too easy, the precursor alone first goes on depositing at 125 °C in rev-vdW-DF2. Only bare C atoms and chains become graphite, so any other fragments can jam the face, and delay that by over 100 K.", "rev-vdW-DF2": 398.0, "r²SCAN+rVV10": 423.0, "optB88-vdW": 423.0, "RPBE": 448.0}, {"member": "Mo(321)", "note": "In the model all sites are alike, and each fragment and top has the best place that was found, so on this face every site can act as the step's edge, and the terraces have no paths of their own. As the precursor lands, a ligand already lets go of much of its hold on the metal, so its binding includes that, and its first barriers aren't those of the whole molecule. Whether a search finds such a form is partly chance, and can make similar precursors' binding differ by over 2 eV. The precursor's carbon has no sink in the model's main runs, so any that stays shuts the face, and limits the growth by assumption. A lack of deposition by the precursor alone, or a window's upper end, is therefore no sign that it's stable. In the other limit, if its carbon can also become graphite with no barrier, which may be too easy, the precursor alone first goes on depositing at 150 °C in rev-vdW-DF2. Only bare C atoms and chains become graphite, so any other fragments can jam the face, and delay that by over 100 K.", "rev-vdW-DF2": 423.0, "r²SCAN+rVV10": 473.0, "optB88-vdW": 448.0, "RPBE": 498.0}], "agreement": {"margin": 25.0, "all methods but RPBE": {"on_each_member's_sign": {"agree": 3, "disagree": 0}, "on_each_pair's_order": {"agree": 0, "disagree": 0, "too_close_to_tell": 3}}, "all methods": {"on_each_member's_sign": {"agree": 3, "disagree": 0}, "on_each_pair's_order": {"agree": 0, "disagree": 0, "too_close_to_tell": 3}}, "r²SCAN+rVV10 against rev-vdW-DF2": {"on_each_member's_sign": {"agree": 3, "disagree": 0}, "on_each_pair's_order": {"agree": 2, "disagree": 0, "too_close_to_tell": 1}, "mean_difference": 33.3, "mean_absolute_difference_as_percent_of_the_mean_size": 8.6, "mean_absolute_difference_in_changes_between_members_as_percent_of_their_mean_size": 33.3}, "optB88-vdW against rev-vdW-DF2": {"on_each_member's_sign": {"agree": 3, "disagree": 0}, "on_each_pair's_order": {"agree": 0, "disagree": 0, "too_close_to_tell": 3}, "mean_difference": 50.0, "mean_absolute_difference_as_percent_of_the_mean_size": 12.8, "mean_absolute_difference_in_changes_between_members_as_percent_of_their_mean_size": 100.0}, "RPBE against rev-vdW-DF2": {"on_each_member's_sign": {"agree": 3, "disagree": 0}, "on_each_pair's_order": {"agree": 2, "disagree": 0, "too_close_to_tell": 1}, "mean_difference": 50.0, "mean_absolute_difference_as_percent_of_the_mean_size": 12.8, "mean_absolute_difference_in_changes_between_members_as_percent_of_their_mean_size": 66.7}}}, {"quantity": "the width of the film's window of self-limited growth up to 400 °C, in K (25 for each temperature in it)", "methods_and_checks": ["Our own mean-field simulations of thermal ALD on one face of the film, every 25 °C from 50 to 650 °C, with rate constants from plane-wave DFT: rev-vdW-DF2's structures and vibrations, and each functional's single points. Doses are 10 Pa of the precursor for 2 s and 100 Pa of each co-reactant for 10 s. optB88-vdW is close kin to rev-vdW-DF2, and RPBE has no dispersion, which can give a molecule a false barrier to landing. The model has only the film's own surface and buries free carbon only where a quantity says so, so it can miss the decomposition that ends a real window. It assumes that by-products never return, so that an uphill cycle can run, that a dose of Si or B limits itself, and that just one layer of a compound film can react in a cycle, and mixes freely. It also assumes that H and a co-reactant's own species don't crowd the precursor's, though in DFT's layers they do. Many windows rest on that, so a note gives rev-vdW-DF2's value with shared crowding where it differs. Each cycle has its own list of steps, whose choice can change a carbon-bearing precursor's growth hundreds of times, and decide whether there is any. A full layer can jam, since a step's products need their whole size in it, which can give a false lack of growth. Growth can be very sensitive to those sizes: making one residue 7% smaller cut one cycle's a hundredfold, and giving fragments that differ only in H their own sizes, in place of one, moved some onsets by over 200 K, in several functionals alike. Growth counts as the film's where it's near its composition, the precursor doesn't go on depositing with its residues, and no one foreign solid stays favoured, with over one atom a nm² of its foreign elements on the face, through all the doses (in unlimited growth, the precursor's) of the last cycle, or of most of the last ones where they swing. One usually is after some dose, so a real film may be impure. Growth doesn't count as self-limited where a longer dose of the precursor, or of a co-reactant with Al or Zn, was found to raise the deposit steeply, to several layers. All four functionals put every checked deposition from a halide, a carbonyl or RuO4 too far uphill, by about half of its enthalpy's mean size, so a lack of growth, or etching, may be false even where they agree. This model missed our pass mark against published processes (70% of each outcome right, and temperatures within 50 K, better than guessing their median and 75% in order). So did an earlier version, whose cases guided its changes. It ran at its own doses, on flat faces, and is fitted to no case, but wasn't built blind to any. Growth counted, self-limited or not, at any temperature that the paper tried, unless one foreign solid stayed favoured. The figures are rev-vdW-DF2's. Its new cases are too few for a pass. Of 6 processes that grew the metal, it grew it in 3, but all of those are just old cases with one more dose. In 6 that grew an oxide or a nitride, it grew no metal, but nothing else either. For 7 precursors, its temperatures of decomposition were a mean 219 K from the published ones (42% of the absolute temperature; +162 K with its sign), or 120 K (23%; +40 K) if their carbon can become graphite, against 85 K for guessing their median. Many of the published ones are only upper bounds, and one is disputed. On the old cases, which are no test of the changes, it grew the metal in 19 of the 24 that did (RPBE in 4, and rev-vdW-DF2 in 2 if every adsorbate crowds every other), and wrongly in 3 of the 11 that didn't. It was off by 78 K (16%; +58 K) in 18 lowest reported temperatures of growth, against 47 K for guessing, and by 267 K (50%; +255 K) in 8 of decomposition, or 126 K (24%; +37 K) with graphite, against 86 K. Temperatures outside 50 to 650 °C count as those ends, and without graphite 9 of the 15 precursors didn't decompose below 650 °C. Most of the processes that grew the metal burn the ligands of Ru, Rh or Ir, and none confirms the model's growth from a chloride, or of a silicide or an aluminide. The model also missed our pass mark on published processes for Co, Cu, Ni, Pt, W and four nitrides, with no silicide or aluminide among them. They were listed beforehand, but the model was then changed after runs on closely related cycles, and a few weren't calculated. In rev-vdW-DF2 it grew the metal in 13 of 15 that did (7 if every adsorbate crowds every other, and 4 in RPBE), though two of those were only a Cu precursor's own decomposition. The count stayed at 13 until more of nitrogen's steps were added, which made it 14, but that came after these results had been seen, so the gain is no test. It grew the metal in just 2 of 12 more that had been set aside as poorer tests. It grew a conducting nitride in 2 of 10 that did, and only from 450 °C. Of 28 that gave an oxide, another nitride or nothing, it wrongly grew the conductor in 11 (4 with that crowding), and nothing in 14. With O₂ or O₃ as the only co-reactant, all 12 processes of Co, Cu, Ni and W really gave oxides, but it gave the metal in 7. It was off by a mean 122 K (23% of the absolute temperature; +89 K with its sign) in 11 lowest reported temperatures of growth, most of all on the nitrides, against 79 K for guessing their median. In 11 temperatures of decomposition, many only bounds and none on Cu or Ni, it was off by 264 K (51%; +264 K), or 135 K (26%; +84 K) with graphite, against 66 K. Those figures count as 650 °C the 2 that didn't grow below that, and the 7 that didn't decompose (1 with graphite)."], "members": [{"member": "Mo(110)", "note": "With shared crowding, 0 K. The precursor's own deposition leaves 0 K of rev-vdW-DF2's window if its carbon can also become graphite with no barrier. At 400 °C rev-vdW-DF2 favours solid C after MoH2Cp2, by 1.32 eV an atom; and MoO2 after O3, by 1.65 eV an atom; and MoO2 after H2, by 0.09 eV an atom. The model keeps such atoms on top, for another dose to remove, so a real film may be less pure, or that solid. As the precursor lands, a ligand already lets go of much of its hold on the metal, so its binding includes that, and its first barriers aren't those of the whole molecule. Whether a search finds such a form is partly chance, and can make similar precursors' binding differ by over 2 eV. The precursor's carbon has no sink in the model's main runs, so any that stays shuts the face, and limits the growth by assumption. A lack of deposition by the precursor alone, or a window's upper end, is therefore no sign that it's stable. In the other limit, if its carbon can also become graphite with no barrier, which may be too easy, the precursor alone first goes on depositing at 75 °C in rev-vdW-DF2. Only bare C atoms and chains become graphite, so any other fragments can jam the face, and delay that by over 100 K. At 125 °C in r²SCAN+rVV10 the cycles don't settle, but swing, and their mean is given. Such swings need the model's uniform layer, and may not be real. Near or below the simulated amounts of O*, DFT's layers rebuild the face or react, so their saturation is unsure, and a real face may go on reacting.", "rev-vdW-DF2": 50.0, "r²SCAN+rVV10": 0.0, "optB88-vdW": 25.0, "RPBE": 125.0}, {"member": "Mo(111)", "note": "With shared crowding, 0 K. The precursor's own deposition leaves 0 K of rev-vdW-DF2's window if its carbon can also become graphite with no barrier. At 350 °C rev-vdW-DF2 favours solid C after MoH2Cp2, by 1.21 eV an atom; and MoO2 after O3, by 1.56 eV an atom. The model keeps such atoms on top, for another dose to remove, so a real film may be less pure, or that solid. As the precursor lands, a ligand already lets go of much of its hold on the metal, so its binding includes that, and its first barriers aren't those of the whole molecule. Whether a search finds such a form is partly chance, and can make similar precursors' binding differ by over 2 eV. The precursor's carbon has no sink in the model's main runs, so any that stays shuts the face, and limits the growth by assumption. A lack of deposition by the precursor alone, or a window's upper end, is therefore no sign that it's stable. In the other limit, if its carbon can also become graphite with no barrier, which may be too easy, the precursor alone first goes on depositing at 125 °C in rev-vdW-DF2. Only bare C atoms and chains become graphite, so any other fragments can jam the face, and delay that by over 100 K. MoO3 leaves as fast as its vapour pressure in the model allows at 625 to 650 °C in rev-vdW-DF2; 300 to 375 °C in RPBE. That rate is an upper bound, and the pressure can be several powers of ten off, so any etching, onset or end of growth there is unsure. At 325 °C in RPBE the cycles don't settle, but swing, and their mean is given. Such swings need the model's uniform layer, and may not be real. Up to 400 °C the film is etched as MoO3 in only some functionals (350 to 400 °C in RPBE), so that may be their error. At 350 °C that gas's vapour pressure is about 1e-16 Pa in rev-vdW-DF2, 1e-20 Pa in r²SCAN+rVV10, 1e-17 Pa in optB88-vdW and 1e-5 Pa in RPBE. Near or below the simulated amounts of O*, DFT's layers rebuild the face or react, so their saturation is unsure, and a real face may go on reacting.", "rev-vdW-DF2": 125.0, "r²SCAN+rVV10": 75.0, "optB88-vdW": 100.0, "RPBE": 25.0}, {"member": "Mo(321)", "note": "With shared crowding, 0 K. The precursor's own deposition leaves 0 K of rev-vdW-DF2's window if its carbon can also become graphite with no barrier. At 350 °C rev-vdW-DF2 favours solid C after MoH2Cp2, by 0.66 eV an atom; and MoO2 after O3, by 1.69 eV an atom; and MoO2 after H2, by 0.41 eV an atom. The model keeps such atoms on top, for another dose to remove, so a real film may be less pure, or that solid. In the model all sites are alike, and each fragment and top has the best place that was found, so on this face every site can act as the step's edge, and the terraces have no paths of their own. As the precursor lands, a ligand already lets go of much of its hold on the metal, so its binding includes that, and its first barriers aren't those of the whole molecule. Whether a search finds such a form is partly chance, and can make similar precursors' binding differ by over 2 eV. The precursor's carbon has no sink in the model's main runs, so any that stays shuts the face, and limits the growth by assumption. A lack of deposition by the precursor alone, or a window's upper end, is therefore no sign that it's stable. In the other limit, if its carbon can also become graphite with no barrier, which may be too easy, the precursor alone first goes on depositing at 150 °C in rev-vdW-DF2. Only bare C atoms and chains become graphite, so any other fragments can jam the face, and delay that by over 100 K. MoO3 leaves as fast as its vapour pressure in the model allows at 300 to 375 °C in RPBE. That rate is an upper bound, and the pressure can be several powers of ten off, so any etching, onset or end of growth there is unsure. At 100 °C in rev-vdW-DF2 the cycles don't settle, but swing, and their mean is given. Such swings need the model's uniform layer, and may not be real. Up to 400 °C the film is etched as MoO3 in only some functionals (350 to 400 °C in RPBE), so that may be their error. At 350 °C that gas's vapour pressure is about 1e-16 Pa in rev-vdW-DF2, 1e-20 Pa in r²SCAN+rVV10, 1e-17 Pa in optB88-vdW and 1e-5 Pa in RPBE. Near or below the simulated amounts of O*, DFT's layers rebuild the face or react, so their saturation is unsure, and a real face may go on reacting.", "rev-vdW-DF2": 150.0, "r²SCAN+rVV10": 75.0, "optB88-vdW": 125.0, "RPBE": 75.0}], "agreement": {"margin": 25.0, "all methods but RPBE": {"on_each_member's_sign": {"agree": 2, "disagree": 0, "too_close_to_tell": 1}, "on_each_pair's_order": {"agree": 2, "disagree": 0, "too_close_to_tell": 1}}, "all methods": {"on_each_member's_sign": {"agree": 1, "disagree": 0, "too_close_to_tell": 2}, "on_each_pair's_order": {"agree": 0, "disagree": 2, "too_close_to_tell": 1}}, "r²SCAN+rVV10 against rev-vdW-DF2": {"on_each_member's_sign": {"agree": 2, "disagree": 0, "too_close_to_tell": 1}, "on_each_pair's_order": {"agree": 2, "disagree": 0, "too_close_to_tell": 1}, "mean_difference": -58.3, "mean_absolute_difference_as_percent_of_the_mean_size": 53.8, "mean_absolute_difference_in_changes_between_members_as_percent_of_their_mean_size": 25.0}, "optB88-vdW against rev-vdW-DF2": {"on_each_member's_sign": {"agree": 2, "disagree": 0, "too_close_to_tell": 1}, "on_each_pair's_order": {"agree": 2, "disagree": 0, "too_close_to_tell": 1}, "mean_difference": -25.0, "mean_absolute_difference_as_percent_of_the_mean_size": 23.1, "mean_absolute_difference_in_changes_between_members_as_percent_of_their_mean_size": 0.0}, "RPBE against rev-vdW-DF2": {"on_each_member's_sign": {"agree": 2, "disagree": 0, "too_close_to_tell": 1}, "on_each_pair's_order": {"agree": 0, "disagree": 2, "too_close_to_tell": 1}, "mean_difference": -33.3, "mean_absolute_difference_as_percent_of_the_mean_size": 76.9, "mean_absolute_difference_in_changes_between_members_as_percent_of_their_mean_size": 175.0}}}]}